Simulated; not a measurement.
{"formula": "Lu2Ir2O7", "space_group": "Fd-3m", "property": "magnetic ordering temperature, exchange couplings and magnons", "method": {"name": "r²SCAN linear response, with a classical Monte Carlo", "program": "The DFT code and UppASD 6.0.2"}, "notes": ["These values belong to the calculated collinear order, which may well not be the real one, and another order would have others.", "The spins are turned slightly, with all the electrons free to relax, and the energy is mapped on E = −Σ J e·e over pairs of unit vectors, so a positive J favours parallel spins.", "The Curie–Weiss temperature is much rougher than an ordering temperature, and can have the wrong sign where couplings compete.", "A coupling's neighbours are the number of such pairs that an atom of its first site has, on average.", "An element's sites are numbered as they come in the structure.", "The values leave out spin–orbit coupling.", "The remaining notes are on the crystal's structure and ground state.", "Without a U, r²SCAN can turn an insulating oxide or halide with moments into a metal.", "The magnetic orders were compared without spin–orbit coupling, which is strong on Ir, and can change which is lowest.", "r²SCAN can give a metal moments that are too large, or that the real one lacks, and can choose the wrong order."], "caution": "Some of these results are doubtful; see the notes after them.", "structure": {"origin_choice": 2, "cell": {"a": 10.066}, "sites": [["Lu", "16c", 0, 0, 0], ["Ir", "16d", 0.5, 0.5, 0.5], ["O", "8a", 0.125, 0.125, 0.125], ["O", "48f", 0.4102, 0.125, 0.125]], "relaxed_in": "r²SCAN", "starting_structure": "a guess, made by putting other elements into another crystal's structure, and relaxing or resizing it with learned potentials"}, "values": {"curie_temperature_K": 86, "mean_field_temperature_K": 266, "curie_weiss_temperature_K": 266, "model_keeps_the_order": true, "magnon_bandwidth_meV": 208, "mean_spins_with_what_they_induce_μB": {"Ir": 1.0}, "chief_couplings": [{"pair": "Ir–Ir", "distance_Å": 3.56, "neighbours": 6, "J_meV": 14.8}, {"pair": "Ir–Ir", "distance_Å": 6.16, "neighbours": 12, "J_meV": -0.31}, {"pair": "Ir–Ir", "distance_Å": 7.12, "neighbours": 6, "J_meV": -1.6}, {"pair": "Ir–Ir", "distance_Å": 7.12, "neighbours": 6, "J_meV": 0.2}, {"pair": "Ir–Ir", "distance_Å": 9.42, "neighbours": 24, "J_meV": -0.34}]}, "ground_state": {"method": "r²SCAN", "program": "dft", "energy_above_hull_meV_per_atom": 2, "magnetic_order": "ferromagnetic", "kind_of_order_is_decided_in_this_method": false}, "notes_on_the_results": {"notes": ["An oxide or a halide without a gap is often a false metal, whose couplings can be far from the real crystal's.", "In this calculation it is a metal. The moment on O2 (0.10 μB) counts as induced, and not as a spin. Induced moments are by Hirshfeld's partitioning.", "All of one atom's couplings add up to: Ir +68.9 meV. The model fades them out between 12 and 24 Å, and each sum is of the faded ones, though the chief couplings are given whole.", "In the model this order is stable against every small turn, so no spiral, canting or other order lies lower.", "Moments this small change their size as they turn, which the model leaves out, so the temperatures may be wrong by a factor of two or more.", "The magnons are from linear spin-wave theory without anisotropy, and the stiffness D of ħω = Dq² is 8.9 meV Å². That is an exchange stiffness A of 0.06 pJ/m. But the long waves depend too much on distant couplings for that to be given as a value. The higher magnons would be broadened by the electrons' spin flips. The model holds these small moments at a fixed size, so its magnons may be far off.", "The response is on a k-mesh of 343 points, with a smearing of 0.1 eV.", "A metal's distant couplings converge slowly. In our test on 142 metals of up to 16 atoms, by the force theorem, a k-mesh 1.5 times as fine, with the couplings faded out by 36 Å, changed the mean-field temperature by a median 1%. It changed those stiffnesses and magnon speeds that we would give as values by a median 3%, and one in ten by over 14%, and it reversed the order's stability against small turns in 9 of the metals.", "The remaining notes are on the crystal's structure and ground state.", "The gap with spin–orbit coupling isn't given, since it didn't pass our checks.", "The magnetic order is undecided, since the lowest states are too close to rank with confidence.", "The Ir ions lie on a symmetry axis and, by a rough count from the net moment, may have their d level partly filled, and no run started from a Jahn–Teller distortion that alternates from ion to ion. So r²SCAN could have missed a gap that needs such a distortion, or an order of the orbitals or charges."]}, "run_times": {"this_property": ["r²SCAN single point (22 atoms, 4×4×4 k-mesh, spin-polarised, light settings): 15 s on 4 vCPUs (AMD EPYC).", "r²SCAN single point with exchange couplings (22 atoms, 7×7×7 k-mesh, spin-polarised): 13 min on 8 vCPUs (Intel Xeon).", "UppASD, classical Heisenberg Monte Carlo temperature scan with the model's ground state and spin waves (4 spins and 1,852 couplings per cell, supercells of some thousands of spins): 5.3 min on 2 vCPUs (AMD EPYC).", "Together these used 1.9 vCPU-hours."]}}